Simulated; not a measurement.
{"material": "Immm Nb₃B₄(001) on R-3m NaErS₂(0001)", "family": "metals on semiconductors and insulators", "design": {"substrate": "NaErS2", "film": "Nb3B4", "fit": 1}, "method": "One abrupt interface between two stoichiometric slabs in vacuum, at 0 K, with the film strained to the substrate. Indices are on the axes of each space group's standard setting. Each crystal was relaxed beforehand in r²SCAN+rVV10 in VASP. The learned potential PET-MAD ranked its faces and endings, and with D3 chose the arrangement, and but for magnetic metals and some other magnets set the film's thinning and inner displacements and each slab's far face, which DFT holds as they are. r²SCAN+rVV10 in our DFT code (PAW, 480 eV, dipole correction) relaxed up to 6 Å on each side of the interface, and the same atoms of each slab alone, for up to three pairs of endings. The values are those of the pair with the highest work of separation less the cost of its two cuts, which is the potential's less what the bare slabs gain in DFT. Band edges are those of the unstrained bulk crystals in HSE06, plus any spin–orbit shift from r²SCAN in VASP, lined up by the atoms' potentials in each slab's middle, and followed to the interface along any field there.", "check_against_measurements": {"summary": "The barriers were compared with published measurements on 249 pairs, whatever face was measured and with a pair's two barriers related by its measured gap, and were 0.45 eV off for electrons and 0.53 for holes (root mean square), with the largest misses on wide gaps. Their differences between two substrates under one metal beat predicting none, though for electrons only narrowly without the gaps of over 5 eV, but those between two metals on one substrate didn't: they were 0.44 eV off against 0.38, though 70% of those measured at 0.2 eV or more had the right sign. The works were compared with those of 62 pairs, mostly from liquid drops on ceramics or glass and then raised by 28% (the median by which the solid metals' calculated surface energies exceed their liquids' measured surface tensions), and were 0.76 J/m² too high on average, most of all on nitrides, SiC and diamond, and their differences were worse than predicting none (1.04 against 0.54 J/m²). The dipole is unchecked. Where two metals' barriers were calculated to differ by 0.65 eV or more, the measured difference was typically a third of that, so a ranking of metals is the calculation's, and may not hold in real contacts. The 25 electron barriers that were calculated at 0.6 eV or less, with 1.5 eV or more for holes, were 0.5 eV too low on average. About a fifth of the library was added after this comparison: most of its magnets, ordered alloys and semimetals, every crystal of over 24 atoms, and those with Pr, Nd or a noble gas. Eleven electron barriers with those metals, seven of them Cr's, were then 0.77 eV off, or 0.43 without Cr on BN, which was 2.2 eV too low. Three more were stopped unfinished.", "properties": {"electron barrier": {"bar": "missed, with an error in a change of substrate of 0.63 eV, against a bar of 0.40 and 1.31 for predicting no change", "least_change_taken_as_resolved": "0.65 eV"}, "hole barrier": {"bar": "missed, with an error in a change of substrate of 0.80 eV, against a bar of 0.40 and 1.71 for predicting no change", "least_change_taken_as_resolved": "0.8 eV"}}, "failed": {"a barrier's change between two metals on one substrate": "an error of 0.44 eV, against a bar of 0.40 and 0.38 for predicting no change", "work of separation": "an error in a change of 1.04 J/m², against a bar of 0.45 and 0.54 for predicting no change"}}, "known_limit": "Against measurements of liquid metals on crystals with a gap, this method's works of separation did worse than predicting no change. They are those of ideal, clean faces, and can be many times the measured ones, above all on diamond, SiC and nitrides. Where our DFT code holds a lanthanide's 4f shell in the core, it uses pslibrary's PAW files with an added f projector. That projector was set by agreement with VASP, so a repeat in VASP isn't wholly independent.", "warnings": ["The 4f electrons of Er are held in the core, as for a trivalent atom, by pslibrary's PAW files with an added f projector that was set by agreement with VASP.", "Nothing tests how far the two crystals would react in time, or whether this interface could be grown. Other faces, endings or oxygen contents can give very different values."], "caution": "Some of these results are doubtful; see the notes after them.", "substrate": {"formula": "NaErS2", "space_group": "R-3m", "lattice_lengths_A": [3.914, 3.914, 19.637], "face": "(0001)", "cells_in_the_ending": 2, "outer_planes_before_relaxing": "Na, S₂ at 1.8 Å", "on_the_relaxed_bare_face": "each element's outermost atom lies at a depth of 0.0 Å for Na, 1.4 Å for S and 2.9 Å for Er", "hse06_gap_eV": 3.14, "r2scan_rvv10_gap_without_spin_orbit_coupling_eV": 2.64, "spin_orbit_coupling_included": true, "bare_ionisation_energy_eV": 3.63, "bare_electron_affinity_eV": 0.5}, "film": {"formula": "Nb3B4", "space_group": "Immm", "lattice_lengths_A": [3.141, 3.298, 14.069], "face": "(001)", "cells_in_the_ending": 1, "outer_planes_before_relaxing": "Nb, B at 0.7 Å, B at 1.7 Å, Nb at 2.6 Å", "on_the_relaxed_bare_face": "each element's outermost atom lies at a depth of 0.0 Å for Nb and 0.7 Å for B", "note": "The lattice lengths are the unstrained crystal's, and the bare levels the strained film's.", "bare_work_function_eV": 3.97}, "fit": "10 cells of Nb₃B₄(001) on 8 of NaErS₂(0001), with [010] along [1-100], in 106.1 Å² and 236 atoms; the film is strained by +2.8% and −0.3% in the plane and −0.5% along its normal", "values": {"electron_barrier_eV": 0.2, "hole_barrier_eV": 2.94, "work_of_separation_J_per_m2": 0.75, "shortest_distance_across_A": 2.56, "interface_dipole_eV": 3.28}, "standard_errors": {"electron_barrier_eV": 0.2, "hole_barrier_eV": 0.2, "interface_dipole_eV": 0.2}, "definitions": {"electron_barrier_eV": "The substrate's conduction edge less the Fermi level.", "hole_barrier_eV": "The Fermi level less the substrate's valence edge.", "work_of_separation_J_per_m2": "The energy to part the interface into two relaxed slabs, with the film still strained.", "shortest_distance_across_A": "The shortest distance between an atom of the substrate and one of the film.", "interface_dipole_eV": "How far joining raises the film's levels against the substrate's, from where a common vacuum level puts them.", "standard_errors": "Rough allowances for tied endings, a field in a slab, charge in r²SCAN's bands or a semimetal's gap on the k-mesh. They aren't statistical, and leave out the method's own error."}, "search": ["the learned potential PET-MAD, with D3's dispersion, relaxed 32 placings, and has a work of separation of 0.86 J/m² for this one", "NaErS₂(0001) is made neutral by a partly filled outer plane, and ends, before relaxing and in 2 cells of its face, in Na, S₂ at 1.8 Å", "Nb₃B₄ ends, before relaxing and in one cell of its face, in Nb, B at 0.7 Å, B at 1.7 Å, Nb at 2.6 Å", "the potential has no spin, and was given Y in place of Er"], "other_endings": [], "bonding": "shortest distance across 2.56 Å (B–Na, the film's atom first); contacts within 1.17 times their covalent radii and 0.7 Å of both atoms' shortest: B–Na 3.8 per nm² at 2.56–2.70 Å, Nb–Na 11.3 per nm² at 2.64–3.25 Å, Nb–S 8.5 per nm² at 2.69–2.97 Å", "structure": {"cell_A": [[-5.871, -3.39, 0.0], [7.828, -13.558, 0.0], [0.0, 0.0, 46.08]], "symbols": "Na S S Er Er S S Na Na S S Er Er S S Na Na S S Er Er S S Na Na S S Er Er S S Na Na S S Er Er S S Na Na S S Er Er S S Na Na S S Er Er S S Na Na S S Er Er S S Na Na S S Er Er S S Na Na S S Er Er S S Na Na S S Er Er S S Na Na S S Er Er S S Na Nb B B Nb B B Nb Nb B B Nb B B Nb Nb B B Nb B B Nb Nb B B Nb B B Nb Nb B B Nb B B Nb Nb B B Nb B B Nb Nb B B Nb B B Nb Nb B B Nb B B Nb Nb B B Nb B B Nb Nb B B Nb B B Nb Nb B B Nb B B Nb Nb B B Nb B B Nb Nb B B Nb B B Nb Nb B B Nb B B Nb Nb B B Nb B B Nb Nb B B Nb B B Nb Nb B B Nb B B Nb Nb B B Nb B B Nb Nb B B Nb B B Nb Nb B B Nb B B Nb", "substrate_atoms": 96, "positions_from_the_learned_potential_A": [[1.93, -10.18, 6.88], [0.0, -11.3, 8.3], [1.95, -7.91, 8.24], [3.93, -9.03, 9.78], [-0.02, -9.05, 9.83], [1.97, -10.16, 11.33], [3.89, -6.79, 11.33], [1.96, -7.91, 13.11], [0.0, -11.3, 13.11], [0.0, -9.04, 14.89], [3.91, -9.04, 14.89], [3.91, -6.78, 16.39], [1.96, -10.17, 16.39], [1.96, -7.91, 17.88], [0.0, -11.3, 17.88], [3.91, -9.04, 19.66], [0.0, -9.04, 19.66], [1.98, -10.15, 21.47], [3.84, -6.82, 21.36], [-0.06, -11.32, 22.84], [1.99, -7.89, 22.98], [3.99, -8.97, 24.64], [-0.24, -9.18, 24.43], [1.9, -10.0, 25.34], [-0.03, -6.79, 6.88], [-1.96, -7.91, 8.3], [-0.01, -4.52, 8.24], [1.97, -5.64, 9.78], [-1.98, -5.66, 9.83], [0.02, -6.77, 11.33], [1.94, -3.4, 11.33], [0.0, -4.52, 13.11], [-1.96, -7.91, 13.11], [-1.96, -5.65, 14.89], [1.96, -5.65, 14.89], [1.96, -3.39, 16.39], [0.0, -6.78, 16.39], [0.0, -4.52, 17.88], [-1.96, -7.91, 17.88], [1.96, -5.65, 19.66], [-1.96, -5.65, 19.66], [0.03, -6.77, 21.48], [1.92, -3.34, 21.43], [-2.01, -7.95, 22.85], [0.1, -4.53, 22.99], [2.05, -5.62, 24.64], [-2.06, -5.9, 24.51], [0.1, -6.91, 25.34], [-1.98, -3.41, 6.88], [-3.91, -4.52, 8.3], [5.86, -14.69, 8.24], [0.01, -2.25, 9.78], [3.89, -15.83, 9.83], [-1.94, -3.38, 11.33], [7.81, -13.57, 11.33], [-1.96, -1.13, 13.11], [-3.91, -4.52, 13.11], [-3.91, -2.26, 14.89], [0.0, -2.26, 14.89], [0.0, -0.0, 16.39], [-1.96, -3.39, 16.39], [-1.96, -1.13, 17.88], [-3.91, -4.52, 17.88], [0.0, -2.26, 19.66], [-3.91, -2.26, 19.66], [-1.91, -3.33, 21.64], [1.96, -16.95, 21.53], [-3.92, -4.49, 23.02], [5.97, -14.63, 23.2], [0.18, -2.2, 24.64], [3.86, -15.85, 24.83], [-1.67, -3.64, 25.35], [3.89, -13.57, 6.88], [1.96, -14.69, 8.3], [3.91, -11.3, 8.24], [5.88, -12.42, 9.78], [1.93, -12.44, 9.83], [3.93, -13.55, 11.33], [5.85, -10.18, 11.33], [3.91, -11.3, 13.11], [1.96, -14.69, 13.11], [1.96, -12.43, 14.89], [5.87, -12.43, 14.89], [5.87, -10.17, 16.39], [3.91, -13.56, 16.39], [3.91, -11.3, 17.88], [1.96, -14.69, 17.88], [5.87, -12.43, 19.66], [1.96, -12.43, 19.66], [3.99, -13.55, 21.63], [5.89, -10.23, 21.43], [1.98, -14.7, 23.02], [3.96, -11.21, 22.99], [6.01, -12.3, 24.64], [1.69, -12.39, 24.5], [3.84, -13.18, 25.35], [2.06, -9.66, 39.2], [1.37, -11.86, 38.51], [0.59, -10.5, 37.58], [2.84, -11.01, 36.69], [2.15, -13.21, 35.79], [4.31, -10.16, 34.84], [3.62, -12.37, 34.12], [1.37, -11.86, 32.29], [2.06, -9.65, 31.56], [2.84, -11.01, 30.61], [3.52, -8.81, 29.69], [2.86, -11.02, 28.79], [3.66, -12.39, 27.87], [4.35, -10.12, 27.15], [-0.88, -11.35, 39.2], [4.31, -10.16, 38.51], [3.52, -8.81, 37.58], [-0.09, -12.71, 36.69], [5.09, -11.52, 35.79], [1.37, -11.86, 34.84], [0.69, -14.06, 34.12], [4.31, -10.16, 32.29], [-0.88, -11.35, 31.57], [-0.1, -12.71, 30.63], [0.6, -10.5, 29.68], [-0.1, -12.72, 28.84], [0.69, -14.09, 27.93], [1.39, -11.99, 27.21], [3.62, -12.37, 39.2], [2.94, -14.57, 38.51], [2.15, -13.21, 37.58], [4.41, -13.72, 36.69], [3.72, -15.93, 35.79], [5.87, -12.88, 34.84], [5.19, -15.08, 34.12], [2.94, -14.57, 32.29], [3.62, -12.36, 31.57], [4.41, -13.72, 30.64], [5.08, -11.52, 29.71], [4.42, -13.73, 28.84], [5.22, -15.06, 27.93], [5.96, -12.86, 27.22], [0.69, -14.06, 39.2], [5.87, -12.88, 38.51], [5.09, -11.52, 37.58], [1.47, -15.42, 36.69], [6.66, -14.23, 35.79], [2.94, -14.57, 34.84], [2.25, -16.77, 34.12], [5.87, -12.88, 32.29], [0.68, -14.06, 31.58], [1.46, -15.42, 30.66], [2.17, -13.21, 29.72], [1.46, -15.43, 28.89], [2.22, -16.79, 28.0], [2.93, -14.72, 27.29], [5.19, -15.08, 39.2], [-3.33, -3.72, 38.51], [3.72, -15.93, 37.58], [-1.86, -2.88, 36.69], [-2.54, -5.08, 35.79], [-0.39, -2.03, 34.84], [-1.07, -4.23, 34.12], [-3.32, -3.72, 32.29], [5.19, -15.08, 31.59], [-1.85, -2.88, 30.64], [6.65, -14.23, 29.74], [-1.85, -2.86, 28.83], [-1.08, -4.19, 27.87], [-0.33, -1.96, 27.22], [2.25, -16.77, 39.2], [-0.39, -2.03, 38.51], [6.66, -14.23, 37.58], [-4.79, -4.57, 36.69], [0.39, -3.38, 35.79], [-3.32, -3.72, 34.84], [-4.01, -5.93, 34.12], [-0.39, -2.03, 32.29], [2.25, -16.78, 31.6], [-4.79, -4.58, 30.66], [3.72, -15.93, 29.77], [-4.8, -4.58, 28.89], [-4.03, -5.91, 27.93], [-3.46, -3.65, 27.28], [-1.07, -4.23, 39.2], [-1.76, -6.44, 38.51], [-2.54, -5.08, 37.58], [-0.29, -5.59, 36.69], [-0.98, -7.79, 35.79], [1.18, -4.74, 34.84], [0.49, -6.94, 34.12], [-1.76, -6.44, 32.29], [-1.07, -4.23, 31.57], [-0.29, -5.59, 30.61], [0.39, -3.39, 29.71], [-0.29, -5.57, 28.79], [0.49, -6.93, 27.86], [1.24, -4.73, 27.15], [-4.01, -5.93, 39.2], [1.18, -4.74, 38.51], [0.39, -3.38, 37.58], [-3.23, -7.28, 36.69], [1.96, -6.1, 35.79], [-1.76, -6.44, 34.84], [-2.44, -8.64, 34.12], [1.18, -4.74, 32.29], [-4.01, -5.93, 31.58], [-3.23, -7.29, 30.63], [-2.54, -5.07, 29.72], [-3.24, -7.28, 28.84], [-2.43, -8.62, 27.89], [-1.86, -6.36, 27.21], [0.49, -6.94, 39.2], [-0.19, -9.15, 38.51], [-0.98, -7.79, 37.58], [1.28, -8.3, 36.69], [0.59, -10.5, 35.79], [2.74, -7.45, 34.84], [2.06, -9.65, 34.12], [-0.19, -9.15, 32.29], [0.49, -6.94, 31.56], [1.28, -8.3, 30.6], [1.96, -6.1, 29.69], [1.3, -8.29, 28.77], [2.07, -9.67, 27.86], [2.79, -7.42, 27.1], [-2.44, -8.64, 39.2], [2.74, -7.45, 38.51], [1.96, -6.1, 37.58], [-1.66, -9.99, 36.69], [3.52, -8.81, 35.79], [-0.19, -9.15, 34.84], [-0.88, -11.35, 34.12], [2.74, -7.45, 32.29], [-2.44, -8.64, 31.57], [-1.66, -10.0, 30.61], [-0.97, -7.78, 29.68], [-1.67, -10.0, 28.81], [-0.86, -11.35, 27.89], [-0.22, -9.16, 27.2]], "relaxed_positions_A": [[1.93, -10.18, 6.88], [0.0, -11.3, 8.3], [1.95, -7.91, 8.24], [3.93, -9.03, 9.78], [-0.02, -9.05, 9.83], [1.97, -10.16, 11.33], [3.89, -6.79, 11.33], [1.96, -7.91, 13.11], [0.0, -11.3, 13.11], [0.0, -9.04, 14.89], [3.91, -9.04, 14.89], [3.91, -6.78, 16.39], [1.96, -10.17, 16.39], [1.96, -7.91, 17.88], [0.0, -11.3, 17.88], [3.91, -9.04, 19.66], [0.0, -9.04, 19.66], [1.98, -10.15, 21.45], [3.87, -6.8, 21.36], [-0.04, -11.32, 22.83], [1.99, -7.89, 22.92], [4.02, -8.97, 24.54], [-0.18, -9.15, 24.36], [1.93, -9.99, 25.32], [-0.03, -6.79, 6.88], [-1.96, -7.91, 8.3], [-0.01, -4.52, 8.24], [1.97, -5.64, 9.78], [-1.98, -5.66, 9.83], [0.02, -6.77, 11.33], [1.94, -3.4, 11.33], [0.0, -4.52, 13.11], [-1.96, -7.91, 13.11], [-1.96, -5.65, 14.89], [1.96, -5.65, 14.89], [1.96, -3.39, 16.39], [0.0, -6.78, 16.39], [0.0, -4.52, 17.88], [-1.96, -7.91, 17.88], [1.96, -5.65, 19.66], [-1.96, -5.65, 19.66], [0.03, -6.77, 21.45], [1.93, -3.34, 21.42], [-2.0, -7.94, 22.83], [0.09, -4.53, 22.94], [2.07, -5.6, 24.54], [-2.02, -5.84, 24.44], [0.13, -6.89, 25.32], [-1.98, -3.41, 6.88], [-3.91, -4.52, 8.3], [5.86, -14.69, 8.24], [0.01, -2.25, 9.78], [3.89, -15.83, 9.83], [-1.94, -3.38, 11.33], [7.81, -13.57, 11.33], [-1.96, -1.13, 13.11], [-3.91, -4.52, 13.11], [-3.91, -2.26, 14.89], [0.0, -2.26, 14.89], [0.0, 0.0, 16.39], [-1.96, -3.39, 16.39], [-1.96, -1.13, 17.88], [-3.91, -4.52, 17.88], [0.0, -2.26, 19.66], [-3.91, -2.26, 19.66], [-1.92, -3.34, 21.58], [1.97, -16.94, 21.49], [-3.91, -4.5, 22.97], [5.96, -14.64, 23.1], [0.16, -2.18, 24.56], [3.85, -15.85, 24.69], [-1.7, -3.59, 25.3], [3.89, -13.57, 6.88], [1.96, -14.69, 8.3], [3.91, -11.3, 8.24], [5.88, -12.42, 9.78], [1.93, -12.44, 9.83], [3.93, -13.55, 11.33], [5.85, -10.18, 11.33], [3.91, -11.3, 13.11], [1.96, -14.69, 13.11], [1.96, -12.43, 14.89], [5.87, -12.43, 14.89], [5.87, -10.17, 16.39], [3.91, -13.56, 16.39], [3.91, -11.3, 17.88], [1.96, -14.69, 17.88], [5.87, -12.43, 19.66], [1.96, -12.43, 19.66], [3.97, -13.55, 21.57], [5.9, -10.21, 21.42], [1.98, -14.7, 22.97], [3.95, -11.21, 22.94], [6.02, -12.33, 24.56], [1.76, -12.39, 24.44], [3.87, -13.23, 25.3], [2.04, -9.67, 39.22], [1.36, -11.87, 38.54], [0.57, -10.51, 37.6], [2.83, -11.02, 36.71], [2.14, -13.22, 35.81], [4.29, -10.17, 34.86], [3.61, -12.38, 34.14], [1.36, -11.87, 32.31], [2.05, -9.66, 31.57], [2.83, -11.02, 30.61], [3.51, -8.82, 29.71], [2.84, -11.03, 28.75], [3.63, -12.39, 27.86], [4.34, -10.14, 27.15], [-0.89, -11.36, 39.22], [4.29, -10.17, 38.54], [3.51, -8.82, 37.6], [-0.11, -12.72, 36.71], [5.07, -11.53, 35.81], [1.36, -11.87, 34.86], [0.67, -14.07, 34.14], [4.29, -10.17, 32.31], [-0.89, -11.36, 31.58], [-0.11, -12.71, 30.63], [0.59, -10.51, 29.71], [-0.11, -12.72, 28.81], [0.67, -14.09, 27.93], [1.37, -11.98, 27.19], [3.61, -12.38, 39.22], [2.92, -14.58, 38.54], [2.14, -13.22, 37.6], [4.39, -13.73, 36.71], [3.7, -15.94, 35.81], [5.86, -12.89, 34.86], [5.17, -15.09, 34.14], [2.92, -14.58, 32.31], [3.61, -12.37, 31.58], [4.39, -13.73, 30.63], [5.07, -11.54, 29.73], [4.4, -13.73, 28.79], [5.21, -15.07, 27.9], [5.93, -12.86, 27.2], [0.67, -14.07, 39.22], [5.86, -12.89, 38.54], [5.07, -11.53, 37.6], [1.46, -15.43, 36.71], [6.64, -14.24, 35.81], [2.92, -14.58, 34.86], [2.24, -16.78, 34.14], [5.86, -12.89, 32.31], [0.67, -14.07, 31.59], [1.45, -15.43, 30.66], [2.15, -13.22, 29.74], [1.44, -15.43, 28.86], [2.19, -16.81, 27.98], [2.9, -14.71, 27.27], [5.17, -15.09, 39.22], [-3.34, -3.73, 38.54], [3.7, -15.94, 37.6], [-1.87, -2.89, 36.71], [-2.56, -5.09, 35.81], [-0.4, -2.04, 34.86], [-1.09, -4.24, 34.14], [-3.34, -3.73, 32.31], [5.17, -15.09, 31.6], [-1.87, -2.89, 30.63], [6.62, -14.25, 29.76], [-1.87, -2.88, 28.79], [-1.09, -4.21, 27.86], [-0.34, -1.99, 27.2], [2.24, -16.78, 39.22], [-0.41, -2.04, 38.54], [6.64, -14.24, 37.6], [-4.81, -4.58, 36.71], [0.38, -3.39, 35.81], [-3.34, -3.73, 34.86], [-4.02, -5.94, 34.14], [-0.4, -2.04, 32.31], [2.24, -16.79, 31.61], [-4.81, -4.59, 30.66], [3.71, -15.93, 29.76], [-4.82, -4.59, 28.86], [-4.04, -5.93, 27.93], [-3.47, -3.69, 27.27], [-1.09, -4.24, 39.22], [-1.78, -6.45, 38.54], [-2.56, -5.09, 37.6], [-0.31, -5.6, 36.71], [-0.99, -7.8, 35.81], [1.16, -4.75, 34.86], [0.48, -6.95, 34.14], [-1.77, -6.44, 32.31], [-1.09, -4.24, 31.58], [-0.3, -5.6, 30.61], [0.37, -3.4, 29.73], [-0.31, -5.58, 28.75], [0.47, -6.94, 27.85], [1.22, -4.73, 27.15], [-4.02, -5.94, 39.22], [1.16, -4.75, 38.54], [0.38, -3.39, 37.6], [-3.24, -7.29, 36.71], [1.94, -6.11, 35.81], [-1.77, -6.45, 34.86], [-2.46, -8.65, 34.14], [1.16, -4.75, 32.31], [-4.02, -5.94, 31.59], [-3.24, -7.29, 30.63], [-2.55, -5.08, 29.74], [-3.25, -7.29, 28.81], [-2.44, -8.63, 27.88], [-1.87, -6.38, 27.19], [0.48, -6.95, 39.22], [-0.21, -9.16, 38.54], [-0.99, -7.8, 37.6], [1.26, -8.31, 36.71], [0.57, -10.51, 35.81], [2.73, -7.46, 34.86], [2.04, -9.66, 34.14], [-0.21, -9.16, 32.31], [0.48, -6.95, 31.57], [1.26, -8.31, 30.61], [1.94, -6.1, 29.71], [1.27, -8.3, 28.74], [2.05, -9.68, 27.85], [2.78, -7.43, 27.13], [-2.46, -8.65, 39.22], [2.73, -7.46, 38.54], [1.94, -6.11, 37.6], [-1.68, -10.0, 36.71], [3.51, -8.82, 35.81], [-0.21, -9.16, 34.86], [-0.89, -11.36, 34.14], [2.73, -7.46, 32.31], [-2.46, -8.65, 31.58], [-1.67, -10.0, 30.62], [-0.98, -7.79, 29.71], [-1.68, -10.01, 28.79], [-0.86, -11.35, 27.88], [-0.24, -9.18, 27.17]], "largest_force_eV_per_A": 0.031}, "notes_on_the_results": {"warnings": ["NaErS₂'s bare levels, and so the dipole, are those of its partly filled plane, and may be far from a real surface's. So may the line-up, where the crystals hardly bond.", "The Fermi level has reached r²SCAN's own conduction band, whose carriers hold it back, so the barriers are less sure. The edges are read just behind the relaxed atoms."]}, "run_times": ["structure search with the learned potential PET-MAD and D3 (236 atoms): 411 s on 16 vCPUs (AMD EPYC).", "r²SCAN+rVV10 potentials and edges of a bulk crystal in our DFT code (4 atoms): 5 s on 16 vCPUs (AMD EPYC).", "HSE06 band edges of a bulk crystal in our DFT code (4 atoms): 14 s on 16 vCPUs (AMD EPYC).", "r²SCAN+rVV10 relaxation of a slab in our DFT code, 3 runs (96 to 236 atoms): 324 to 2,513 s each on 16 vCPUs (Intel Xeon).", "r²SCAN+rVV10 single point of a slab in our DFT code (236 atoms): 317 s on 60 vCPUs (Intel Xeon).", "r²SCAN+rVV10 single point of a slab in our DFT code, 2 runs (96 to 140 atoms): 161 to 165 s each on 16 vCPUs (Intel Xeon)."]}